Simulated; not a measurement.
{"material": "P6₃/mmc Ti₂AlC(0001) on P2₁ HfZrO₄(001) [ferroelectric hafnia (100)]", "family": "metals on semiconductors and insulators", "design": {"substrate": "HfZrO4 P2_1", "film": "Ti2AlC", "fit": 1}, "method": "One abrupt interface between two stoichiometric slabs in vacuum, at 0 K, with the film strained to the substrate. Indices are on the axes of each space group's standard setting. Each crystal was relaxed beforehand in r²SCAN+rVV10 in VASP. The learned potential PET-MAD ranked its faces and endings, and with D3 chose the arrangement, and but for magnetic metals and some other magnets set the film's thinning and inner displacements and each slab's far face, which DFT holds as they are. r²SCAN+rVV10 in our DFT code (PAW, 480 eV, dipole correction) relaxed up to 6 Å on each side of the interface, and the same atoms of each slab alone, for up to three pairs of endings. The values are those of the pair with the highest work of separation less the cost of its two cuts, which is the potential's less what the bare slabs gain in DFT. Band edges are those of the unstrained bulk crystals in HSE06, plus any spin–orbit shift from r²SCAN in VASP, lined up by the atoms' potentials in each slab's middle, and followed to the interface along any field there.", "check_against_measurements": {"summary": "The barriers were compared with published measurements on 249 pairs, whatever face was measured and with a pair's two barriers related by its measured gap, and were 0.45 eV off for electrons and 0.53 for holes (root mean square), with the largest misses on wide gaps. Their differences between two substrates under one metal beat predicting none, though for electrons only narrowly without the gaps of over 5 eV, but those between two metals on one substrate didn't: they were 0.44 eV off against 0.38, though 70% of those measured at 0.2 eV or more had the right sign. The works were compared with those of 62 pairs, mostly from liquid drops on ceramics or glass and then raised by 28% (the median by which the solid metals' calculated surface energies exceed their liquids' measured surface tensions), and were 0.76 J/m² too high on average, most of all on nitrides, SiC and diamond, and their differences were worse than predicting none (1.04 against 0.54 J/m²). The dipole is unchecked. Where two metals' barriers were calculated to differ by 0.65 eV or more, the measured difference was typically a third of that, so a ranking of metals is the calculation's, and may not hold in real contacts. The 25 electron barriers that were calculated at 0.6 eV or less, with 1.5 eV or more for holes, were 0.5 eV too low on average. About a fifth of the library was added after this comparison: most of its magnets, ordered alloys and semimetals, every crystal of over 24 atoms, and those with Pr, Nd or a noble gas. Eleven electron barriers with those metals, seven of them Cr's, were then 0.77 eV off, or 0.43 without Cr on BN, which was 2.2 eV too low. Three more were stopped unfinished.", "properties": {"electron barrier": {"bar": "missed, with an error in a change of substrate of 0.63 eV, against a bar of 0.40 and 1.31 for predicting no change", "least_change_taken_as_resolved": "0.65 eV"}, "hole barrier": {"bar": "missed, with an error in a change of substrate of 0.80 eV, against a bar of 0.40 and 1.71 for predicting no change", "least_change_taken_as_resolved": "0.8 eV"}}, "failed": {"a barrier's change between two metals on one substrate": "an error of 0.44 eV, against a bar of 0.40 and 0.38 for predicting no change", "work of separation": "an error in a change of 1.04 J/m², against a bar of 0.45 and 0.54 for predicting no change"}}, "known_limit": "Against measurements of liquid metals on crystals with a gap, this method's works of separation did worse than predicting no change. They are those of ideal, clean faces, and can be many times the measured ones, above all on diamond, SiC and nitrides.", "warnings": ["Under this face, HfZrO₄'s ordered cell has planes with unlike shares of Hf and Zr, where a random alloy's are alike. So its bare levels and the values belong to this ordering and ending, and needn't be the alloy's.", "HfZrO₄ is a small ordered cell, which stands for a crystal whose mixed atoms are usually disordered. Its gap and band edges may differ from a random one's by a few tenths of an eV.", "Nothing tests how far the two crystals would react in time, or whether this interface could be grown. Other faces, endings or oxygen contents can give very different values."], "caution": "Some of these results are doubtful; see the notes after them.", "substrate": {"formula": "HfZrO4", "space_group": "P2_1", "lattice_lengths_A": [5.039, 5.06, 5.247], "face": "(001)", "cells_in_the_ending": 1, "outer_planes_before_relaxing": "O, O at 0.5 Å, Zr at 1.1 Å, Zr at 1.4 Å (the cut goes through a plane of O₂, and leaves it partly filled, with O)", "on_the_relaxed_bare_face": "each element's outermost atom lies at a depth of 0.0 Å for O, 0.9 Å for Zr and 3.5 Å for Hf", "hse06_gap_eV": 5.72, "r2scan_rvv10_gap_without_spin_orbit_coupling_eV": 4.6, "spin_orbit_coupling_included": true, "bare_ionisation_energy_eV": 8.58, "bare_electron_affinity_eV": 2.86}, "film": {"formula": "Ti2AlC", "space_group": "P6_3/mmc", "lattice_lengths_A": [3.052, 3.052, 13.682], "face": "(0001)", "cells_in_the_ending": 1, "outer_planes_before_relaxing": "Ti, C at 1.1 Å, Ti at 2.3 Å", "on_the_relaxed_bare_face": "each element's outermost atom lies at a depth of 0.0 Å for Ti, 1.2 Å for C and 4.6 Å for Al", "note": "The lattice lengths are the unstrained crystal's, and the bare levels the strained film's.", "bare_work_function_eV": 4.75}, "fit": "10 cells of Ti₂AlC(0001) on 3 of HfZrO₄(001), with [1-100] along [010], in 76.5 Å² and 224 atoms; the film is strained by −0.9% and −4.3% in the plane and +1.5% along its normal", "values": {"electron_barrier_eV": 0.86, "hole_barrier_eV": 4.86, "work_of_separation_J_per_m2": 3.41, "shortest_distance_across_A": 2.03, "interface_dipole_eV": 1.03}, "standard_errors": {"work_of_separation_J_per_m2": 0.05, "electron_barrier_eV": 0.06, "hole_barrier_eV": 0.06, "interface_dipole_eV": 0.02, "shortest_distance_across_A": 0.01}, "definitions": {"electron_barrier_eV": "The substrate's conduction edge less the Fermi level.", "hole_barrier_eV": "The Fermi level less the substrate's valence edge.", "work_of_separation_J_per_m2": "The energy to part the interface into two relaxed slabs, with the film still strained.", "shortest_distance_across_A": "The shortest distance between an atom of the substrate and one of the film.", "interface_dipole_eV": "How far joining raises the film's levels against the substrate's, from where a common vacuum level puts them.", "standard_errors": "Rough allowances for tied endings, a field in a slab, charge in r²SCAN's bands or a semimetal's gap on the k-mesh. They aren't statistical, and leave out the method's own error."}, "search": ["the learned potential PET-MAD, with D3's dispersion, relaxed 64 placings of 4 pairs of endings, and has a work of separation of 3.89 J/m² for this one", "HfZrO₄ ends, before relaxing and in one cell of its face, in O, O at 0.5 Å, Zr at 1.1 Å, Zr at 1.4 Å (the cut goes through a plane of O₂, and leaves it partly filled, with O)", "Ti₂AlC ends, before relaxing and in one cell of its face, in Ti, C at 1.1 Å, Ti at 2.3 Å", "HfZrO₄'s indices are on its ordered cell's axes, and its (001) is the (100) face of its parent ferroelectric hafnia"], "other_endings": ["in the same DFT with HfZrO₄ ending in O, O at 0.5 Å, Hf at 1.0 Å, Hf at 1.4 Å (the cut goes through a plane of O₂, and leaves it partly filled, with O), which ranks 0.10 J/m² behind: electron barrier 0.75 eV, hole barrier 4.97 eV, dipole +0.98 eV and work of separation 3.31 J/m², with a bare ionisation energy of 8.74 eV for HfZrO₄ and Ti–O nearest across (its joined cell's furthest atom, of O, moved 1.99 Å; less sure, for a rearranged joined cell and the start of a reaction or of mixing)", "another pair of endings ties with the first, in this ranking or in the potential's alone, so its values could have come first"], "bonding": "shortest distance across 2.03 Å (Ti–O, the film's atom first); contacts within 1.17 times their covalent radii and 0.7 Å of both atoms' shortest: Ti–O 23.5 per nm² at 2.03–2.41 Å", "structure": {"cell_A": [[0.0, 5.06, 0.0], [-15.118, 0.0, 0.0], [0.0, 0.0, 48.0]], "symbols": "O O Hf Hf O O O O Zr Zr O O O O Hf Hf O O O O Zr Zr O O O O Hf Hf O O O O Zr Zr O O O O Hf Hf O O O O Zr Zr O O O O Hf Hf O O O O Zr Zr O O O O Hf Hf O O O O Zr Zr O O O O Hf Hf O O O O Zr Zr O O O O Hf Hf O O O O Zr Zr O O O O Hf Hf O O O O Zr Zr O O O O Hf Hf O O O O Zr Zr O O O O Hf Hf O O O O Zr Zr O O O O Hf Hf O O O O Zr Zr O O Al Ti C Ti Al Ti C Ti Al Ti C Ti Al Ti C Ti Al Ti C Ti Al Ti C Ti Al Ti C Ti Al Ti C Ti Al Ti C Ti Al Ti C Ti Al Ti C Ti Al Ti C Ti Al Ti C Ti Al Ti C Ti Al Ti C Ti Al Ti C Ti Al Ti C Ti Al Ti C Ti Al Ti C Ti Al Ti C Ti", "substrate_atoms": 144, "positions_from_the_learned_potential_A": [[-5.03, 1.22, 7.21], [-7.59, 3.9, 7.4], [-8.87, 2.5, 8.14], [-6.27, 0.03, 8.32], [-7.37, 1.57, 9.01], [-9.98, 3.77, 9.25], [-9.98, 1.25, 9.79], [-7.3, 4.21, 10.13], [-6.25, 2.51, 10.75], [-8.89, 0.0, 11.04], [-7.91, 1.77, 11.63], [-5.22, 3.79, 12.06], [-5.24, 1.26, 12.37], [-7.91, 4.34, 12.85], [-8.92, 2.52, 13.37], [-6.21, 5.05, 13.7], [-7.22, 1.8, 14.23], [-9.88, 3.78, 14.75], [-9.89, 1.25, 14.92], [-7.18, 4.36, 15.46], [-6.22, 2.51, 16.0], [-8.9, 5.04, 16.33], [-7.94, 1.83, 16.86], [-5.24, 3.78, 17.4], [-5.25, 1.25, 17.57], [-7.91, 4.34, 18.09], [-8.91, 2.52, 18.62], [-6.21, 5.05, 18.95], [-7.22, 1.8, 19.47], [-9.88, 3.78, 20.0], [-9.89, 1.25, 20.17], [-7.18, 4.36, 20.71], [-6.22, 2.51, 21.24], [-8.9, 5.04, 21.57], [-7.94, 1.83, 22.1], [-5.22, 3.79, 22.65], [-5.29, 1.27, 22.82], [-7.87, 4.28, 23.33], [-8.91, 2.52, 23.87], [-6.18, 4.99, 24.18], [-7.45, 1.54, 25.04], [-9.82, 3.83, 25.32], [-9.99, 1.31, 25.43], [-7.09, 4.15, 25.83], [-6.02, 2.55, 26.51], [-8.61, 0.21, 26.55], [-7.0, 1.36, 27.91], [-5.23, 4.0, 27.91], [-15.11, 1.22, 7.21], [-2.55, 3.9, 7.4], [-3.83, 2.5, 8.14], [-1.23, 0.03, 8.32], [-2.33, 1.57, 9.01], [-4.94, 3.77, 9.25], [-4.94, 1.25, 9.79], [-2.26, 4.21, 10.13], [-1.21, 2.51, 10.75], [-3.85, 0.0, 11.04], [-2.87, 1.77, 11.63], [-0.18, 3.79, 12.06], [-0.2, 1.26, 12.37], [-2.87, 4.34, 12.85], [-3.88, 2.52, 13.37], [-1.17, 5.05, 13.7], [-2.18, 1.8, 14.23], [-4.84, 3.78, 14.75], [-4.85, 1.25, 14.92], [-2.15, 4.36, 15.46], [-1.18, 2.51, 16.0], [-3.86, 5.04, 16.33], [-2.9, 1.83, 16.86], [-0.2, 3.78, 17.4], [-0.21, 1.25, 17.57], [-2.87, 4.34, 18.09], [-3.88, 2.52, 18.62], [-1.17, 5.05, 18.95], [-2.18, 1.8, 19.47], [-4.84, 3.78, 20.0], [-4.85, 1.25, 20.17], [-2.14, 4.36, 20.71], [-1.18, 2.51, 21.24], [-3.86, 5.04, 21.57], [-2.9, 1.83, 22.1], [-0.18, 3.81, 22.66], [-0.23, 1.29, 22.81], [-2.84, 4.31, 23.36], [-3.89, 2.5, 23.81], [-1.16, 0.01, 24.16], [-2.34, 1.75, 24.92], [-4.74, 3.78, 25.21], [-4.9, 1.24, 25.36], [-1.99, 4.47, 26.0], [-1.26, 2.61, 26.48], [-3.76, 0.02, 26.66], [-0.46, 1.39, 27.98], [-14.33, 3.94, 27.99], [-10.07, 1.22, 7.21], [-12.63, 3.9, 7.4], [-13.91, 2.5, 8.14], [-11.31, 0.03, 8.32], [-12.41, 1.57, 9.01], [-15.02, 3.77, 9.25], [-15.02, 1.25, 9.79], [-12.34, 4.21, 10.13], [-11.29, 2.51, 10.75], [-13.93, 0.0, 11.04], [-12.95, 1.77, 11.63], [-10.26, 3.79, 12.06], [-10.28, 1.26, 12.37], [-12.95, 4.34, 12.85], [-13.96, 2.52, 13.37], [-11.25, 5.05, 13.7], [-12.26, 1.8, 14.23], [-14.92, 3.78, 14.75], [-14.93, 1.25, 14.92], [-12.22, 4.36, 15.46], [-11.26, 2.51, 16.0], [-13.94, 5.04, 16.33], [-12.98, 1.83, 16.86], [-10.28, 3.78, 17.4], [-10.29, 1.25, 17.57], [-12.95, 4.34, 18.09], [-13.95, 2.52, 18.62], [-11.25, 5.05, 18.95], [-12.26, 1.8, 19.47], [-14.92, 3.78, 20.0], [-14.93, 1.25, 20.17], [-12.22, 4.36, 20.71], [-11.26, 2.51, 21.24], [-13.94, 5.04, 21.57], [-12.98, 1.83, 22.1], [-10.26, 3.79, 22.7], [-10.31, 1.27, 22.87], [-12.9, 4.29, 23.36], [-13.96, 2.54, 23.84], [-11.21, 5.02, 24.22], [-12.49, 1.56, 25.0], [-14.91, 3.83, 25.23], [-15.02, 1.35, 25.34], [-12.22, 4.19, 25.93], [-11.22, 2.56, 26.55], [-13.8, 0.21, 26.49], [-12.7, 1.44, 27.85], [-8.18, 3.93, 28.13], [-11.22, 3.92, 40.79], [-12.73, 3.09, 38.53], [-11.22, 2.25, 37.35], [-11.22, 3.95, 36.18], [-12.74, 3.12, 33.91], [-11.23, 3.94, 31.62], [-11.23, 2.25, 30.45], [-12.78, 3.07, 29.29], [-14.24, 3.92, 40.79], [-0.64, 3.09, 38.53], [-14.25, 2.25, 37.35], [-14.25, 3.95, 36.18], [-0.64, 3.12, 33.91], [-14.23, 3.96, 31.67], [-14.23, 2.25, 30.53], [-0.56, 3.07, 29.35], [-12.73, 1.39, 40.79], [-14.25, 0.56, 38.53], [-12.73, 4.78, 37.35], [-12.73, 1.42, 36.18], [-14.25, 0.59, 33.91], [-12.72, 1.41, 31.65], [-12.72, 4.78, 30.46], [-14.25, 0.56, 29.34], [-2.15, 3.92, 40.79], [-3.66, 3.09, 38.53], [-2.15, 2.25, 37.35], [-2.15, 3.95, 36.18], [-3.66, 3.12, 33.91], [-2.17, 3.95, 31.59], [-2.15, 2.26, 30.42], [-3.7, 3.1, 29.16], [-0.64, 1.39, 40.79], [-2.15, 0.56, 38.53], [-0.64, 4.78, 37.35], [-0.64, 1.42, 36.18], [-2.15, 0.59, 33.91], [-0.65, 1.42, 31.66], [-0.63, 4.79, 30.49], [-2.08, 0.61, 29.22], [-5.17, 3.92, 40.79], [-6.69, 3.09, 38.53], [-5.18, 2.25, 37.35], [-5.18, 3.95, 36.18], [-6.69, 3.12, 33.91], [-5.15, 3.94, 31.62], [-5.18, 2.25, 30.44], [-6.74, 3.1, 29.32], [-3.66, 1.39, 40.79], [-5.18, 0.56, 38.53], [-3.66, 4.78, 37.35], [-3.66, 1.42, 36.18], [-5.18, 0.59, 33.91], [-3.66, 1.41, 31.57], [-3.67, 4.78, 30.4], [-5.24, 0.54, 29.27], [-8.2, 3.92, 40.79], [-9.71, 3.09, 38.53], [-8.2, 2.25, 37.35], [-8.2, 3.95, 36.18], [-9.71, 3.12, 33.91], [-8.22, 3.95, 31.68], [-8.22, 2.27, 30.52], [-9.67, 3.14, 29.23], [-6.68, 1.39, 40.79], [-8.2, 0.56, 38.53], [-6.69, 4.78, 37.35], [-6.69, 1.42, 36.18], [-8.2, 0.59, 33.91], [-6.67, 1.43, 31.67], [-6.69, 4.78, 30.53], [-8.18, 0.54, 29.39], [-9.71, 1.39, 40.79], [-11.22, 0.56, 38.53], [-9.71, 4.78, 37.35], [-9.71, 1.42, 36.18], [-11.22, 0.59, 33.91], [-9.73, 1.43, 31.64], [-9.73, 4.78, 30.49], [-11.22, 0.61, 29.25]], "relaxed_positions_A": [[-5.03, 1.22, 7.21], [-7.59, 3.9, 7.4], [-8.87, 2.5, 8.14], [-6.27, 0.03, 8.32], [-7.37, 1.57, 9.01], [-9.98, 3.77, 9.25], [-9.98, 1.25, 9.79], [-7.3, 4.21, 10.13], [-6.25, 2.51, 10.75], [-8.89, 0.0, 11.04], [-7.91, 1.77, 11.63], [-5.22, 3.79, 12.06], [-5.24, 1.26, 12.37], [-7.91, 4.34, 12.85], [-8.92, 2.52, 13.37], [-6.21, 5.05, 13.7], [-7.22, 1.8, 14.23], [-9.88, 3.78, 14.75], [-9.89, 1.25, 14.92], [-7.18, 4.36, 15.46], [-6.22, 2.51, 16.0], [-8.9, 5.04, 16.33], [-7.94, 1.83, 16.86], [-5.24, 3.78, 17.4], [-5.25, 1.25, 17.57], [-7.91, 4.34, 18.09], [-8.91, 2.52, 18.62], [-6.21, 5.05, 18.95], [-7.22, 1.8, 19.47], [-9.88, 3.78, 20.0], [-9.89, 1.25, 20.17], [-7.18, 4.36, 20.71], [-6.22, 2.51, 21.24], [-8.9, 5.04, 21.57], [-7.94, 1.83, 22.1], [-5.22, 3.77, 22.62], [-5.29, 1.25, 22.8], [-7.88, 4.27, 23.31], [-8.9, 2.51, 23.9], [-6.17, 4.98, 24.19], [-7.41, 1.51, 24.98], [-9.84, 3.8, 25.29], [-9.97, 1.29, 25.44], [-7.1, 4.08, 25.82], [-5.94, 2.48, 26.55], [-8.6, 0.17, 26.54], [-7.12, 1.38, 27.87], [-5.38, 3.99, 27.96], [-15.11, 1.22, 7.21], [-2.55, 3.9, 7.4], [-3.83, 2.5, 8.14], [-1.23, 0.03, 8.32], [-2.33, 1.57, 9.01], [-4.94, 3.77, 9.25], [-4.94, 1.25, 9.79], [-2.26, 4.21, 10.13], [-1.21, 2.51, 10.75], [-3.85, 0.0, 11.04], [-2.87, 1.77, 11.63], [-0.18, 3.79, 12.06], [-0.2, 1.26, 12.37], [-2.87, 4.34, 12.85], [-3.88, 2.52, 13.37], [-1.17, 5.05, 13.7], [-2.18, 1.8, 14.23], [-4.84, 3.78, 14.75], [-4.85, 1.25, 14.92], [-2.15, 4.36, 15.46], [-1.18, 2.51, 16.0], [-3.86, 5.04, 16.33], [-2.9, 1.83, 16.86], [-0.2, 3.78, 17.4], [-0.21, 1.25, 17.57], [-2.87, 4.34, 18.09], [-3.88, 2.52, 18.62], [-1.17, 5.05, 18.95], [-2.18, 1.8, 19.47], [-4.84, 3.78, 20.0], [-4.85, 1.25, 20.17], [-2.14, 4.36, 20.71], [-1.18, 2.51, 21.24], [-3.86, 5.04, 21.57], [-2.9, 1.83, 22.1], [-0.2, 3.81, 22.61], [-0.2, 1.3, 22.81], [-2.87, 4.38, 23.35], [-3.87, 2.49, 23.84], [-1.2, 0.09, 24.19], [-2.21, 1.91, 24.8], [-4.77, 3.74, 25.18], [-4.83, 1.18, 25.36], [-2.01, 4.6, 26.01], [-1.18, 2.76, 26.5], [-3.82, -0.11, 26.76], [-0.72, 1.44, 28.04], [-14.63, 3.94, 27.9], [-10.07, 1.22, 7.21], [-12.63, 3.9, 7.4], [-13.91, 2.5, 8.14], [-11.31, 0.03, 8.32], [-12.41, 1.57, 9.01], [-15.02, 3.77, 9.25], [-15.02, 1.25, 9.79], [-12.34, 4.21, 10.13], [-11.29, 2.51, 10.75], [-13.93, 0.0, 11.04], [-12.95, 1.77, 11.63], [-10.26, 3.79, 12.06], [-10.28, 1.26, 12.37], [-12.95, 4.34, 12.85], [-13.96, 2.52, 13.37], [-11.25, 5.05, 13.7], [-12.26, 1.8, 14.23], [-14.92, 3.78, 14.75], [-14.93, 1.25, 14.92], [-12.22, 4.36, 15.46], [-11.26, 2.51, 16.0], [-13.94, 5.04, 16.33], [-12.98, 1.83, 16.86], [-10.28, 3.78, 17.4], [-10.29, 1.25, 17.57], [-12.95, 4.34, 18.09], [-13.95, 2.52, 18.62], [-11.25, 5.05, 18.95], [-12.26, 1.8, 19.47], [-14.92, 3.78, 20.0], [-14.93, 1.25, 20.17], [-12.22, 4.36, 20.71], [-11.26, 2.51, 21.24], [-13.94, 5.04, 21.57], [-12.98, 1.83, 22.1], [-10.26, 3.77, 22.65], [-10.29, 1.26, 22.85], [-12.9, 4.29, 23.3], [-13.96, 2.55, 23.87], [-11.23, 5.01, 24.22], [-12.46, 1.54, 24.92], [-14.94, 3.89, 25.14], [-14.97, 1.4, 25.41], [-12.29, 4.11, 25.83], [-11.24, 2.54, 26.58], [-13.78, 0.16, 26.53], [-12.83, 1.54, 27.82], [-8.35, 3.95, 28.13], [-11.38, 3.98, 40.82], [-12.9, 3.15, 38.56], [-11.39, 2.32, 37.38], [-11.39, 4.01, 36.21], [-12.9, 3.18, 33.94], [-11.4, 3.98, 31.62], [-11.39, 2.29, 30.46], [-12.92, 3.1, 29.28], [-14.41, 3.98, 40.82], [-0.8, 3.15, 38.56], [-14.41, 2.32, 37.38], [-14.41, 4.01, 36.21], [-0.8, 3.18, 33.94], [-14.39, 4.0, 31.68], [-14.39, 2.3, 30.51], [-0.75, 3.11, 29.38], [-12.89, 1.45, 40.82], [-14.41, 0.62, 38.56], [-12.9, 4.85, 37.38], [-12.9, 1.48, 36.21], [-14.41, 0.65, 33.94], [-12.89, 1.45, 31.65], [-12.89, 4.82, 30.44], [-14.45, 0.6, 29.34], [-2.31, 3.98, 40.82], [-3.83, 3.15, 38.56], [-2.32, 2.32, 37.38], [-2.32, 4.01, 36.21], [-3.83, 3.18, 33.94], [-2.32, 3.98, 31.64], [-2.32, 2.29, 30.46], [-3.85, 3.13, 29.23], [-0.8, 1.45, 40.82], [-2.32, 0.62, 38.56], [-0.8, 4.85, 37.38], [-0.8, 1.48, 36.21], [-2.32, 0.65, 33.94], [-0.8, 1.46, 31.69], [-0.81, 4.83, 30.51], [-2.25, 0.64, 29.3], [-5.33, 3.98, 40.82], [-6.85, 3.15, 38.56], [-5.34, 2.32, 37.38], [-5.34, 4.01, 36.21], [-6.85, 3.18, 33.94], [-5.33, 3.98, 31.64], [-5.34, 2.28, 30.46], [-6.9, 3.14, 29.33], [-3.82, 1.45, 40.82], [-5.34, 0.62, 38.56], [-3.83, 4.85, 37.38], [-3.83, 1.48, 36.21], [-5.34, 0.65, 33.94], [-3.83, 1.44, 31.62], [-3.83, 4.81, 30.46], [-5.39, 0.55, 29.29], [-8.36, 3.98, 40.82], [-9.87, 3.15, 38.56], [-8.36, 2.32, 37.38], [-8.36, 4.01, 36.21], [-9.88, 3.18, 33.94], [-8.37, 3.99, 31.69], [-8.38, 2.31, 30.52], [-9.84, 3.2, 29.29], [-6.85, 1.45, 40.82], [-8.36, 0.62, 38.56], [-6.85, 4.85, 37.38], [-6.85, 1.48, 36.21], [-8.36, 0.65, 33.94], [-6.84, 1.47, 31.67], [-6.86, 4.82, 30.52], [-8.34, 0.6, 29.38], [-9.87, 1.45, 40.82], [-11.39, 0.62, 38.56], [-9.87, 4.85, 37.38], [-9.87, 1.48, 36.21], [-11.39, 0.65, 33.94], [-9.9, 1.47, 31.64], [-9.89, 4.84, 30.48], [-11.4, 0.64, 29.25]], "largest_force_eV_per_A": 0.052}, "notes_on_the_results": {"warnings": ["HfZrO₄'s bare levels, and so the dipole, are those of its partly filled plane, and may be far from a real surface's. So may the line-up, where the crystals hardly bond.", "The joined cell has rearranged, moving an atom of O in HfZrO₄ by 2.3 Å, and another search could end elsewhere.", "The crystals have begun to react or mix, and the values include that. These atoms have lost at least half of their shortest bonds to their own crystal, and are bonded to the other: 2 O of HfZrO₄ (from Zr to Ti)."]}, "run_times": ["structure search with the learned potential PET-MAD and D3 (224 atoms): 643 s on 16 vCPUs (Intel Xeon).", "r²SCAN+rVV10 potentials and edges of a bulk crystal in our DFT code (12 atoms): 9 s on 16 vCPUs (AMD EPYC).", "HSE06 band edges of a bulk crystal in our DFT code (12 atoms): 15 s on 16 vCPUs (Intel Xeon).", "r²SCAN+rVV10 relaxation of a slab in our DFT code, 5 runs (80 to 224 atoms): 116 to 3,474 s each on 16 vCPUs (Intel Xeon).", "r²SCAN+rVV10 single point of a slab in our DFT code, 5 runs (80 to 224 atoms): 68 to 835 s each on 16 vCPUs (Intel Xeon)."]}